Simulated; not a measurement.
{"property": "how strain changes a point defect's energies", "host": "bixbyite Sc2O3", "formula": "Sc2O3", "defect": "Mg on a site of Sc paired with N on a site of O", "symbol": "Mg_Sc–N_O", "method": "Plane-wave PAW DFT, in a supercell of 160 sites with one k-point away from Γ, Gaussian smearing of 0.01 eV and no symmetry, at 0 K and without vibrations, dispersion or spin–orbit coupling. Each charge starts from its own lowest site, structure and spin, which a search of many sites, rebonded shapes and random moves had found in r²SCAN and HSE06, without strain and with an older build. HSE06 relaxed the atoms to 0.005 eV/Å without strain, and to 0.01 at each strain of the series. DD-r²SCAN and r²SCAN each moved the atoms again, without strain. Each method has its own lattice and elastic constants, and its cutoff's middle is 510 eV in HSE06, 570 eV in DD-r²SCAN and 570 eV in r²SCAN. DD-r²SCAN is a dielectric-dependent global hybrid on r²SCAN, whose 23.5% of exact exchange is the inverse of r²SCAN's optical permittivity. Each relaxed cell was searched for lower electronic states, with an open shell's net spin held. A strained one starts from the unstrained structure and magnetic order, so another form may come lower under strain. Dipoles come from the stress less the perfect supercell's, averaged over the defect's own symmetry. Charged formation energies have Kumagai and Oba's correction, with r²SCAN's static permittivity and its slope in the strain. Their dipoles take the band edge's own slope, in place of the program's estimated offset.", "known_error": "Against measurements, and as a share of their mean size, HSE06 missed the volumes of 12 dopants in Si, Ge, GaAs and diamond by 20% on average, the pressure shifts of 16 levels in Si, Ge, GaAs and InP by 19%, and the traceless dipoles of 6 defects in Si and diamond by 26%, with every clear sign right. Most of those levels' shifts are largely the band's own. No other host was checked, and so no oxide or nitride.", "definitions": "Strain and stress are positive in tension. The conventional cell's a lies along x and its b in the plane of x and y, and tensors are listed as xx, yy, zz, yz, xz and xy. The elastic dipole is minus the formation energy's slope in the strain, with the atoms' chemical potentials fixed. The relaxation volume is that energy's slope in the pressure, where 1 Å³ is 6.24 meV/GPa. It's the crystal's change of volume at a fixed number of sites. An atom's listed neighbours are only its nearest, and may leave out bonds that are over about a tenth longer. A charged defect's values depend on where its electrons go, and have the Fermi level tied to the valence band's top unless they name the conduction band. Where a strain splits either edge, dipoles and slopes take its mean, while the series takes the highest valence state and the lowest conduction one. Under biaxial strain the crystal is a film on the named plane with a free face, and under uniaxial stress a bar along the named direction with free sides, both by linear elasticity. Planes or directions that are alike in HSE06 are listed apart where another method tells them apart. They may be alike only by chance. Otherwise that method's state has less symmetry, or a slight distortion was averaged away in HSE06, and then which of them is singled out is arbitrary. Slopes are for the printed orientation under each equivalent plane or direction. The series takes at each sign the one that lowers the energy most, as if the defect could turn. Each charge is oriented and turned by itself, so the difference of two charges' printed slopes needn't be a level's. The values hold only for the printed form and its copies under the host's symmetry. Any form on an unlike site or along an unlike bond wasn't strained, though it can lie close in energy and have slopes of the other sign.", "notes": ["By the search it can also take the charge -2, -1, 0 and +4, at which it wasn't strained.", "All the methods share a supercell and k-point that needn't have the host's symmetry. Where an unpaired electron has nearly equal orbitals to choose from, that can pick one or turn the dipole.", "At a biaxial strain of -2% in HSE06, the charge +1 may have changed its form, as an atom moved 0.17 Å and its energy is 21 meV lower than the stresses account for."], "host_crystal": {"space_group": "Ia-3", "a_b_c_Å": {"HSE06": [9.825, 9.825, 9.825], "DD-r²SCAN": [9.799, 9.799, 9.799], "r²SCAN": [9.834, 9.834, 9.834]}, "volume_per_atom_Å3": {"HSE06": 11.85, "DD-r²SCAN": 11.76, "r²SCAN": 11.89}, "bulk_modulus_GPa": {"HSE06": 182, "DD-r²SCAN": 192, "r²SCAN": 182}, "elastic_constants_in_HSE06_GPa": {"C11": 292, "C12": 128, "C44": 95}, "band_gap_eV": {"HSE06": 5.71, "DD-r²SCAN": 6.73, "r²SCAN": 4.44}, "gap_under_pressure_meV_per_GPa": {"HSE06": 8.1, "DD-r²SCAN": 8.1, "r²SCAN": 8.3}, "dipole_to_add_per_unit_charge_for_the_conduction_band_in_HSE06_eV": [1.5, 1.5, 1.5, 0.0, 0.0, 0.0]}, "states": [{"charge": 3, "net_spin_μB": 1, "structure_in_HSE06": {"point_group_within_0.04_Å": "1", "in_words": "One N lies between the sites, with 2 O at 1.32 to 1.36 Å. One Mg has 5 O at 1.99 to 2.22 Å, and lies 0.29 Å from a site of Sc, which in the perfect crystal has 6 neighbours at a mean 2.12 Å. A site of O, which in the perfect crystal has 4 neighbours at a mean 2.12 Å, is empty, with 3 Sc at 2.29 to 2.42 Å and 1 Mg at 2.30 Å from its middle. The host's other largest moves are O by 0.49 Å and Sc by 0.30 Å. The largest moments, in μB, are 0.56 on N, 0.18 on O and 0.14 on O.", "nearest_atoms_Å": ["Mg 0.11 0.86 1.23", "N 0.68 -0.07 -1.15", "O 1.29 0.99 -0.64", "O 1.35 -0.45 -2.27", "O 1.54 1.93 2.12", "O -1.19 1.50 2.60", "O 0.97 -0.78 1.97", "O -1.21 1.70 -0.15", "Sc -2.02 0.45 -1.57", "Sc 0.10 -2.30 -1.60", "Sc -2.53 -2.25 0.74"]}, "Bader_charges_and_volumes_in_HSE06": "N +0.12 e and 10.1 Å³; Mg +1.74 e and 5.1 Å³; the perfect host's O -1.43 e and 14.1 Å³; the perfect host's Sc +2.14 e and 8.4 Å³", "elastic_dipole_eV": {"HSE06": [10.1, 8.0, 9.7, 0.7, -2.6, 1.6], "DD-r²SCAN": [9.7, 7.6, 9.0, 0.6, -2.9, 1.6], "r²SCAN": [9.8, 7.8, 9.3, 0.4, -2.7, 1.5]}, "relaxation_volume_Å3": {"HSE06": 8.2, "DD-r²SCAN": 7.3, "r²SCAN": 7.9}, "relaxation_volume_with_the_Fermi_level_at_the_conduction_band_Å3": {"HSE06": 12.1, "DD-r²SCAN": 11.2, "r²SCAN": 11.9}, "slopes_of_the_formation_energy": {"meV_per_%_of_biaxial_strain": {"(0 0 1)": {"HSE06": -97, "DD-r²SCAN": -92, "r²SCAN": -92}, "(0 1 0)": {"HSE06": -128, "DD-r²SCAN": -120, "r²SCAN": -121}, "(1 0 0)": {"HSE06": -89, "DD-r²SCAN": -79, "r²SCAN": -83}}, "meV_per_%_of_strain_under_uniaxial_stress": {"[1 1 0]": {"HSE06": -57, "DD-r²SCAN": -55, "r²SCAN": -54}, "[1 -1 0]": {"HSE06": -17, "DD-r²SCAN": -16, "r²SCAN": -16}, "[1 0 -1]": {"HSE06": -81, "DD-r²SCAN": -82, "r²SCAN": -80}, "[1 0 1]": {"HSE06": -17, "DD-r²SCAN": -10, "r²SCAN": -12}, "[0 1 -1]": {"HSE06": -25, "DD-r²SCAN": -24, "r²SCAN": -26}, "[0 1 1]": {"HSE06": -43, "DD-r²SCAN": -38, "r²SCAN": -37}}}}, {"charge": 2, "net_spin_μB": 2, "structure_in_HSE06": {"point_group_within_0.04_Å": "1", "in_words": "One N has 1 O at 1.25 Å and 1 Mg at 2.27 Å, and lies 0.85 Å from a site of O, which in the perfect crystal has 4 neighbours at a mean 2.12 Å. One Mg has 5 O at 1.97 to 2.18 Å and 1 N at 2.27 Å, and lies 0.47 Å from a site of Sc, which in the perfect crystal has 6 neighbours at a mean 2.12 Å. The host's other largest moves are O by 0.78 Å. The largest moments, in μB, are 1.13 on N and 0.56 on O.", "nearest_atoms_Å": ["Mg 0.20 1.09 0.23", "N -0.20 -1.09 -0.23", "O 0.63 -1.00 0.69", "O 1.62 1.73 1.42", "O -1.23 1.72 -0.98", "O 1.50 1.38 -1.33", "O -1.10 1.39 1.77"]}, "Bader_charges_and_volumes_in_HSE06": "N -0.18 e and 13.0 Å³; Mg +1.74 e and 4.6 Å³", "elastic_dipole_eV": {"HSE06": [4.4, 9.7, 4.6, 0.7, -3.3, 0.6], "DD-r²SCAN": [3.9, 9.3, 4.1, 0.7, -3.5, 0.6], "r²SCAN": [4.0, 9.2, 4.2, 0.6, -3.4, 0.6]}, "relaxation_volume_Å3": {"HSE06": 5.5, "DD-r²SCAN": 4.8, "r²SCAN": 5.1}, "relaxation_volume_with_the_Fermi_level_at_the_conduction_band_Å3": {"HSE06": 8.1, "DD-r²SCAN": 7.4, "r²SCAN": 7.8}, "slopes_of_the_formation_energy": {"meV_per_%_of_biaxial_strain": {"(0 0 1)": {"HSE06": -101, "DD-r²SCAN": -96, "r²SCAN": -94}, "(0 1 0)": {"HSE06": -4, "DD-r²SCAN": 3, "r²SCAN": 0}, "(1 0 0)": {"HSE06": -104, "DD-r²SCAN": -100, "r²SCAN": -99}}, "meV_per_%_of_strain_under_uniaxial_stress": {"[1 1 0]": {"HSE06": -45, "DD-r²SCAN": -44, "r²SCAN": -43}, "[1 -1 0], [0 1 -1]": {"HSE06": -31, "DD-r²SCAN": -29, "r²SCAN": -29}, "[1 0 -1]": {"HSE06": -43, "DD-r²SCAN": -42, "r²SCAN": -42}, "[1 0 1]": {"HSE06": 40, "DD-r²SCAN": 44, "r²SCAN": 43}, "[0 1 1]": {"HSE06": -48, "DD-r²SCAN": -47, "r²SCAN": -46}}}}, {"charge": 1, "net_spin_μB": 1, "structure_in_HSE06": {"point_group_within_0.04_Å": "1", "in_words": "One N has 1 O at 1.38 Å, 1 Mg at 2.23 Å and 2 Sc at 2.29 to 2.31 Å, and lies 0.77 Å from a site of O, which in the perfect crystal has 4 neighbours at a mean 2.12 Å. One Mg has 5 O at 2.00 to 2.11 Å and 1 N at 2.23 Å, and lies 0.30 Å from a site of Sc, which in the perfect crystal has 6 neighbours at a mean 2.12 Å. The host's other largest moves are O by 0.78 Å. The largest moments, in μB, are 0.60 on N and 0.22 on O.", "nearest_atoms_Å": ["Mg 0.24 1.06 0.27", "N -0.24 -1.05 -0.27", "O 0.67 -0.95 0.76", "O 1.65 1.86 1.45", "O -1.17 1.85 -0.92", "O 1.54 1.53 -1.29", "O -1.07 1.53 1.82", "Sc 0.31 -2.11 -2.23", "Sc -2.27 -2.12 0.00"]}, "Bader_charges_and_volumes_in_HSE06": "N -0.67 e and 13.8 Å³; Mg +1.75 e and 4.7 Å³", "elastic_dipole_eV": {"HSE06": [-0.6, 6.1, -0.2, 0.9, -4.4, 0.7], "DD-r²SCAN": [-1.2, 5.7, -0.8, 0.9, -4.6, 0.7], "r²SCAN": [-0.7, 5.7, -0.3, 0.8, -4.5, 0.7]}, "relaxation_volume_Å3": {"HSE06": 1.5, "DD-r²SCAN": 1.1, "r²SCAN": 1.4}, "relaxation_volume_with_the_Fermi_level_at_the_conduction_band_Å3": {"HSE06": 2.8, "DD-r²SCAN": 2.4, "r²SCAN": 2.7}, "slopes_of_the_formation_energy": {"meV_per_%_of_biaxial_strain": {"(0 0 1)": {"HSE06": -57, "DD-r²SCAN": -53, "r²SCAN": -52}, "(0 1 0)": {"HSE06": 62, "DD-r²SCAN": 71, "r²SCAN": 61}, "(1 0 0)": {"HSE06": -64, "DD-r²SCAN": -60, "r²SCAN": -60}}, "meV_per_%_of_strain_under_uniaxial_stress": {"[1 1 0], [1 0 -1]": {"HSE06": -30, "DD-r²SCAN": -29, "r²SCAN": -31}, "[1 -1 0], [0 1 -1]": {"HSE06": -13, "DD-r²SCAN": -12, "r²SCAN": -12}, "[1 0 1]": {"HSE06": 78, "DD-r²SCAN": 84, "r²SCAN": 79}, "[0 1 1]": {"HSE06": -35, "DD-r²SCAN": -34, "r²SCAN": -33}}}}], "levels": [{"transition": "(+3/+2)", "above_the_valence_band_eV": {"HSE06": 1.24, "DD-r²SCAN": 1.53, "r²SCAN": 0.36}, "growth_of_its_distance_from_the_valence_band_meV_per_GPa": {"HSE06": -17, "DD-r²SCAN": -16, "r²SCAN": -17}, "growth_of_its_distance_from_the_conduction_band_meV_per_GPa": {"HSE06": 25, "DD-r²SCAN": 24, "r²SCAN": 26}}, {"transition": "(+2/+1)", "above_the_valence_band_eV": {"HSE06": 2.16, "DD-r²SCAN": 2.67, "r²SCAN": 1.39}, "growth_of_its_distance_from_the_valence_band_meV_per_GPa": {"HSE06": -25, "DD-r²SCAN": -24, "r²SCAN": -24}, "growth_of_its_distance_from_the_conduction_band_meV_per_GPa": {"HSE06": 33, "DD-r²SCAN": 32, "r²SCAN": 32}}], "agreement_of_the_methods": "Each of the defect's volumes and slopes has 3 methods. Of the 33 that aren't close to zero, they agree on every sign, and their range is a median 7% of the largest size. They agree on the order of the charges' volumes.", "series_in_HSE06": {"hydrostatic_pressure": {"volume_change_%": [-1.5, 0.0, 1.5], "pressure_GPa": [2.83, 0.0, -2.64], "band_gap_eV": [5.734, 5.712, 5.69], "charge_+3": {"change_in_formation_energy_meV": [133, 0, -142], "the_same_at_the_conduction_band_meV": [198, 0, -209], "mean_distance_from_N_to_its_2_nearest_O_Å": [1.341, 1.342, 1.342], "mean_distance_from_Mg_to_its_5_nearest_O_Å": [2.044, 2.056, 2.068]}, "charge_+2": {"change_in_formation_energy_meV": [90, 0, -97], "the_same_at_the_conduction_band_meV": [134, 0, -142], "mean_distance_from_N_to_its_1_nearest_O_Å": [1.248, 1.248, 1.248], "mean_distance_from_Mg_to_its_5_nearest_O_Å": [2.03, 2.041, 2.051]}, "charge_+1": {"change_in_formation_energy_meV": [23, 0, -30], "the_same_at_the_conduction_band_meV": [45, 0, -52], "mean_distance_from_N_to_its_1_nearest_O_Å": [1.38, 1.381, 1.381], "mean_distance_from_Mg_to_its_5_nearest_O_Å": [2.048, 2.06, 2.072]}, "(+3/+2)_above_the_valence_band_eV": [1.202, 1.245, 1.29], "(+2/+1)_above_the_valence_band_eV": [2.089, 2.156, 2.223]}, "biaxial_strain_on_(0 0 1)_unless_another_is_named": {"strain_%": [-2.0, -1.0, 0.0, 1.0, 2.0], "stress_GPa": [-6.55, -3.17, 0.0, 2.97, 5.76], "volume_change_per_unit_strain": 1.13, "band_gap_eV": [5.673, 5.697, 5.712, 5.649, 5.582], "rise_of_the_valence_top_beyond_its_mean_slope_meV": [67, 31, 0, 46, 92], "charge_+3": {"plane": ["(1 0 0)", "(1 0 0)", null, "(0 1 0)", "(0 1 0)"], "change_in_formation_energy_meV": [318, 167, 0, -3, -31], "the_same_at_the_conduction_band_meV": [200, 121, 0, -193, -422], "mean_distance_from_N_to_its_2_nearest_O_Å": [1.341, 1.341, 1.342, 1.342, 1.342], "mean_distance_from_Mg_to_its_5_nearest_O_Å": [2.041, 2.049, 2.056, 2.066, 2.076]}, "charge_+2": {"plane": ["(0 1 0)", "(0 1 0)", null, "(1 0 0)", "(1 0 0)"], "change_in_formation_energy_meV": [109, 59, 0, -18, -55], "the_same_at_the_conduction_band_meV": [30, 28, 0, -144, -315], "mean_distance_from_N_to_its_1_nearest_O_Å": [1.247, 1.248, 1.248, 1.248, 1.248], "mean_distance_from_Mg_to_its_5_nearest_O_Å": [2.026, 2.033, 2.041, 2.049, 2.057]}, "charge_+1": {"plane": ["(0 1 0)", "(0 1 0)", null, "(1 0 0)", "(1 0 0)"], "change_in_formation_energy_meV": [-137, -37, 0, -26, -64], "the_same_at_the_conduction_band_meV": [-177, -52, 0, -89, -195], "mean_distance_from_N_to_its_1_nearest_O_Å": [1.378, 1.38, 1.381, 1.381, 1.38], "mean_distance_from_Mg_to_its_5_nearest_O_Å": [2.056, 2.053, 2.06, 2.07, 2.08]}, "(+3/+2)_above_the_valence_band_eV": [1.036, 1.137, 1.245, 1.231, 1.222], "(+2/+1)_above_the_valence_band_eV": [1.909, 2.061, 2.156, 2.148, 2.146]}, "uniaxial_stress_along_[1 1 0]_unless_another_is_named": {"strain_%": [-1.0, 0.0, 1.0], "stress_GPa": [-2.39, 0.0, 2.29], "volume_change_per_unit_strain": 0.43, "band_gap_eV": [5.704, 5.712, 5.688], "rise_of_the_valence_top_beyond_its_mean_slope_meV": [15, 0, 18], "charge_+3": {"direction": ["[1 -1 0]", null, "[1 0 -1]"], "change_in_formation_energy_meV": [54, 0, -33], "the_same_at_the_conduction_band_meV": [29, 0, -106], "mean_distance_from_N_to_its_2_nearest_O_Å": [1.341, 1.342, 1.342], "mean_distance_from_Mg_to_its_5_nearest_O_Å": [2.05, 2.056, 2.062]}, "charge_+2": {"direction": ["[1 0 1]", null, "[0 1 1]"], "change_in_formation_energy_meV": [-13, 0, -18], "the_same_at_the_conduction_band_meV": [-30, 0, -67], "mean_distance_from_N_to_its_1_nearest_O_Å": [1.248, 1.248, 1.248], "mean_distance_from_Mg_to_its_5_nearest_O_Å": [2.039, 2.041, 2.039]}, "charge_+1": {"direction": ["[1 0 1]", null, "[0 1 1]"], "change_in_formation_energy_meV": [-66, 0, -23], "the_same_at_the_conduction_band_meV": [-74, 0, -47], "mean_distance_from_N_to_its_1_nearest_O_Å": [1.381, 1.381, 1.381], "mean_distance_from_Mg_to_its_5_nearest_O_Å": [2.059, 2.06, 2.06]}, "(+3/+2)_above_the_valence_band_eV": [1.178, 1.245, 1.26], "(+2/+1)_above_the_valence_band_eV": [2.104, 2.156, 2.151]}}, "run_times": ["HSE06 relaxation and search for lower states of the perfect supercell, in the DFT code (160 atoms): 33 s on one H200.", "HSE06 relaxation and search for lower states, in the DFT code, 4 runs (160 atoms): 37 to 76 s each on one H100.", "HSE06 relaxations and searches for lower states under strain of the perfect supercell, in the DFT code, 7 runs (160 atoms): 60 to 114 s each on one H200.", "HSE06 relaxations and searches for lower states under strain, in the DFT code, 3 runs (160 atoms): 208 to 408 s each on one H100.", "DD-r²SCAN relaxation and search for lower states of the perfect supercell, in the DFT code (160 atoms): 51 s on one H200.", "DD-r²SCAN relaxation and search for lower states, in the DFT code, 3 runs (160 atoms): 53 to 72 s each on one H100.", "r²SCAN relaxation and search for lower states of the perfect supercell, in the DFT code (160 atoms): 311 s on 8 vCPUs (AMD EPYC).", "r²SCAN relaxation and search for lower states, in the DFT code, 3 runs (160 atoms): 463 to 593 s each on 8 vCPUs (AMD EPYC 9755)."]}